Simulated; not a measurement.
{"series": "Pairs of a vacancy of O with a defect on a site of Cu in cuprite Cu2O, at the charge -1", "what_changes": "the partner", "about": "These values are gathered from the members' own records, and the series may have further members that aren't given here. A pair of members is compared in the methods that have both. The methods disagree on it if two put it in opposite orders, each by more than any stated margin, and it's otherwise too close to tell if one is within that margin. Signs are counted likewise. A percentage is null where the mean size is within the margin. Agreement between methods doesn't show that they're right.", "quantities": [{"quantity": "the relaxation volume with the Fermi level tied to the valence band's edge, in Å³", "methods_and_checks": ["Plane-wave PAW DFT, from supercells' stresses, with each method on its own lattice. Against measurements, and as a share of their mean size, HSE06 missed the volumes of 12 dopants in Si, Ge, GaAs and diamond by 20% on average, the pressure shifts of 16 levels in Si, Ge, GaAs and InP by 19%, and the traceless dipoles of 6 defects in Si and diamond by 26%, with every clear sign right. Most of those levels' shifts are largely the band's own. No other host was checked, and so no oxide or nitride."], "members": [{"member": "Mg on a site of Cu", "HSE06": -24.7, "DD-r²SCAN": -28.1, "r²SCAN": -29.4}, {"member": "Zn on a site of Cu", "HSE06": -11.4, "DD-r²SCAN": -13.6, "r²SCAN": -14.0}], "agreement": {"margin": 0.7, "all methods": {"on_each_member's_sign": {"agree": 2, "disagree": 0}, "on_each_pair's_order": {"agree": 1, "disagree": 0}}, "DD-r²SCAN against HSE06": {"on_each_member's_sign": {"agree": 2, "disagree": 0}, "on_each_pair's_order": {"agree": 1, "disagree": 0}, "mean_difference": -2.8, "mean_absolute_difference_as_percent_of_the_mean_size": 15.5, "mean_absolute_difference_in_changes_between_members_as_percent_of_their_mean_size": 9.0}, "r²SCAN against HSE06": {"on_each_member's_sign": {"agree": 2, "disagree": 0}, "on_each_pair's_order": {"agree": 1, "disagree": 0}, "mean_difference": -3.65, "mean_absolute_difference_as_percent_of_the_mean_size": 20.2, "mean_absolute_difference_in_changes_between_members_as_percent_of_their_mean_size": 15.8}}}]}